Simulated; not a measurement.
{"property": "local vibrational modes of a defect", "host": "wurtzite AlN", "formula": "AlN", "defect": "Be on a site of Al paired with O on a site of N", "symbol": "Be_Al–O_N", "charge": "0", "space_group_of_the_host": "P6_3mc", "series": ["Local modes of O on a site of N paired with another defect, in wurtzite AlN", "Local modes of Be_Al–O_N in wurtzite AlN, by charge", "Local modes of Be_Al–O_N(0) across hosts"], "method": "Every value is calculated by DFT, and not measured, in the plane-wave PAW program VASP 6.6.1, and is in the meta-GGA r²SCAN unless it's under another method's name. The cell has 72 sites, on the lattice of r²SCAN in our DFT code, with one mean-value k-point, a cutoff of 500 eV and the PAW files Al, Be, N_GW_new and O_GW_new. Each run began with a rough one in PBEsol. The form and spin that it starts from were the lowest at this charge in HSE06, in a search of many sites, shapes and spins in our DFT code, on an earlier build, in which this charge is stable for some Fermi levels. That leaves out states whose carrier spreads into the host's bands. Such a search misses a lower form in about 4% of cases. r²SCAN relaxed that start, and moved each light atom (Be#1 and O#2) by ±0.02 Å along three axes. The other force constants began as the perfect supercell's in r²SCAN, with guessed springs for new bonds. Those that a local mode needs were then calculated, by further moves along it, until at least 95% of it lay along calculated moves. That analysis is by our own code. To compare methods, the screened hybrid HSE06 and the GGAs PBEsol and RPBE were each set to relax the defect in that cell, and to move it there along the highest of those modes, up to three (only the highest of a degenerate set), allowing for a small change in their shape. All keep that one lattice. Each method's own would change its values. There is no dispersion term, spin–orbit coupling, temperature or zero-point expansion of the lattice.", "lab_check": "For modes of heavier atoms, r²SCAN passed a check against 45 measured lines in semiconductors, with none in an oxide. It found no mode for one. Its harmonic values of the rest were 2.0% off on average and 9% at worst, and its changes between defects in one host were 8% off, with the right sign in 269 of the 270 that were over 3%. HSE06 was about 2% off, and PBEsol and RPBE 3 to 4% too low. Over both H and heavier atoms, 45 isotope shifts were 4.6% off. Most of the measured lines were read in abstracts, reviews and tables, and no mode in a gap of the host's bands was among them.", "known_error": "In 95 defects in oxides, nitrides and other crystals with wide gaps, a cell of about twice this size changed local modes by 0.5% on average and 2.6% at most, but for one that relaxed otherwise. A 2×2×2 k-mesh changed those of about 120 defects by 0.2% on average and 3% at most. Harder PAW files at 950 eV changed 115 defects' modes by 0.5% on average and 7% at most. Moving every atom changed three defects' by at most 0.2%. A mode near a band's edge can count as local in one cell and not in another, and one can be missed if it's weakly localised, above all in a gap, or if it lies mostly on a displaced neighbour. Under 1,000 cm⁻¹ HSE06's values, which come from its forces, are now and then rough. ", "definitions": "A local mode here lies outside the perfect crystal's phonon bands (over 1% above their top, or in a gap and 2.5% clear of them), and has at least 30% of its kinetic energy on the light atoms and their neighbours. The defect's other atoms may have modes of their own, which are given apart, and only where they were calculated and lie over 2% above the bands. The point group is that of the atoms within about 3 Å of the defect, to 0.05 Å. Modes that it makes degenerate are given as one, at their mean, since the cell's shape and its k-points can split them, and can lower the point group too. Wavenumbers are harmonic unless they're called anharmonic, and are for each element's commonest isotope. Whether a mode shows in infrared absorption or Raman scattering isn't calculated. A light atom's force constants and own wavenumbers are with every other atom held, along its three principal axes, and aren't lines of a spectrum. Its quartiles are those of the wavenumbers among which its kinetic energy along that axis is shared once all atoms move. Inside the host's bands these are rough, since they rest mostly on the perfect crystal's force constants, and are no sharp lines. A small v is a vacancy.", "structure_in_r²SCAN": {"shape": "One Be lies 0.38 Å from a 4-fold site of Al, with 3 N at 1.72 Å. One O lies on a 4-fold site of N, with 3 Al at 1.85 to 1.86 Å. Those two atoms are 2.47 Å apart.", "point_group": "Cs", "atoms_Å": {"Be#1": "0.000 0.000 0.000", "O#2": "-2.022 -1.170 -0.805", "N#3": "-0.278 1.553 -0.690", "N#4": "1.206 -1.018 -0.690", "N#5": "-0.282 -0.163 1.692", "Al#6": "-1.871 -2.890 -0.147", "Al#7": "-3.436 -0.177 -0.148", "Al#8": "-1.864 -1.079 -2.656", "N#9": "-1.848 -1.068 -5.727"}, "largest_force_left_eV/Å": 0.003}, "electrons_in_r²SCAN": {"net_spin_μB": 0, "least_gap_within_one_spin_at_the_k_point_eV": 5.89, "energies_of_other_net_spins_above_it_unrelaxed_eV": {"2 μB": 5.87}}, "top_of_the_host's_phonon_bands_in_r²SCAN": "898 cm⁻¹, from the force constants of a perfect cell of 160 sites. Those lack the long-range field of the longest longitudinal optical waves, which may lie higher, or in a gap. Without that field a gap among the optical bands can also close, and a mode in it then isn't listed.", "local_modes": [{"r²SCAN_wavenumber_cm⁻¹": 599, "degeneracy": 1, "lies": "in the gap between the host's phonon bands, from 577 to 623 cm⁻¹", "shares_of_its_kinetic_energy": {"O#2": 0.43, "Al#8": 0.08, "Al#7": 0.06, "N#9": 0.06, "Al#6": 0.04}, "moves_for_a_longest_of_1": {"Be#1": "-0.01 0.05 -0.18", "O#2": "-0.35 -0.15 0.93", "N#3": "-0.01 0.03 -0.05", "N#4": "-0.02 0.01 -0.11", "N#5": "0.03 0.03 -0.12", "Al#6": "0.02 0.15 -0.19", "Al#7": "0.16 -0.07 -0.23", "Al#8": "-0.02 0.01 -0.34", "N#9": "-0.01 -0.01 0.40"}, "changes_of_bonds_with_those_moves": {"O#2–Al#6": -0.64, "O#2–Al#7": -0.76, "O#2–Al#8": 1.29}, "direction_of_O#2's_move": "22° from the c axis", "isotopes_in_r²SCAN": [{"change": "¹⁸O in place of ¹⁶O at O#2", "no_value": "It then mixes with other modes, or no longer counts as local."}], "by_method_cm⁻¹": {"r²SCAN": 599, "HSE06": 594, "PBEsol": 583, "RPBE": 585}, "methods'_range_as_%_of_their_mean": 2.6}], "light_atoms_in_r²SCAN": [{"atom": "Be#1", "neighbours_Å": {"N#3": 1.722, "N#4": 1.723, "N#5": 1.723}, "principal_axes": [{"axis": "-0.49 0.87 -0.04", "force_constant_eV/Å²": 14.2, "own_wavenumber_cm⁻¹": 655, "quartiles_cm⁻¹": [560, 660, 730]}, {"axis": "0.32 0.14 -0.94", "force_constant_eV/Å²": 13.7, "own_wavenumber_cm⁻¹": 642, "quartiles_cm⁻¹": [530, 660, 710]}, {"axis": "0.81 0.47 0.35", "force_constant_eV/Å²": 7.61, "own_wavenumber_cm⁻¹": 479, "quartiles_cm⁻¹": [370, 460, 550]}]}, {"atom": "O#2", "neighbours_Å": {"Al#6": 1.848, "Al#7": 1.849, "Al#8": 1.86}, "principal_axes": [{"axis": "-0.50 0.87 -0.01", "force_constant_eV/Å²": 19.8, "own_wavenumber_cm⁻¹": 581, "quartiles_cm⁻¹": [560, 620, 620]}, {"axis": "0.31 0.17 -0.94", "force_constant_eV/Å²": 18.5, "own_wavenumber_cm⁻¹": 560, "quartiles_cm⁻¹": [550, 600, 600]}, {"axis": "0.81 0.47 0.35", "force_constant_eV/Å²": 7.88, "own_wavenumber_cm⁻¹": 366, "quartiles_cm⁻¹": [250, 310, 410]}]}], "bonds_by_method_Å": {"mean from Be#1 to N#3, N#4 and N#5": {"r²SCAN": 1.723, "HSE06": 1.721, "PBEsol": 1.722, "RPBE": 1.72}, "mean from O#2 to Al#6, Al#7 and Al#8": {"r²SCAN": 1.852, "HSE06": 1.852, "PBEsol": 1.861, "RPBE": 1.866}}, "host_crystal": {"primitive_cell_Å": ["3.1071 0.0000 0.0000", "-1.5536 2.6908 0.0000", "0.0000 0.0000 4.9789"], "supercell_matrices": {"72 sites": [[-3, -1, -1], [3, 1, -1], [0, -3, 1]]}}, "run_times": ["r²SCAN relaxation, force constants and local modes, in VASP, in the small cell (72 atoms): 1,730 s on 16 vCPUs (Intel Xeon).", "HSE06 relaxation and displacements, in VASP, in the small cell (72 atoms): 271 s on 16 vCPUs (Intel Xeon).", "PBEsol relaxation and displacements, in VASP, in the small cell (72 atoms): 120 s on 16 vCPUs (AMD EPYC).", "RPBE relaxation and displacements, in VASP, in the small cell (72 atoms): 119 s on 16 vCPUs (AMD EPYC).", "r²SCAN single point at another spin, in VASP, in the small cell (72 atoms): 180 s on 16 vCPUs (AMD EPYC)."]}